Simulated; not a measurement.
{"property": "nucleation of a metal on a surface: a small cluster, flat against heaped", "metal": "Ti", "atoms": 5, "substrate": "bare TaC(100)", "series": ["Ti clusters on bare TaC(100), by the number of atoms", "Clusters of 5 atoms on bare TaC(100), by the metal", "Clusters of 5 Ti atoms, by the substrate"], "slab": "The slab was cut from the bulk crystal, with 4 atomic layers. The lowest 2 are held at the bulk's places. Its cell has 104 atoms. ", "method": "Plane-wave PAW DFT, with a dipole correction, a 3×3 k-mesh and 0.15 eV of Gaussian smearing, from which the energies are extrapolated to none. r²SCAN+rVV10 (cutoff 450 eV) chose the structures. RPBE (420 eV) and PBEsol (420 eV) relaxed those again wherever they give a value, with no wider search. All are on r²SCAN+rVV10's lattice. In the DFT code each final energy had a search for lower electronic states with collinear spins, which doesn't try every magnetic order. There is no spin–orbit, zero-point or thermal term, and no vibrations were calculated. The free atom is in each method's lowest state, which needn't be the real atom's.", "search": "The learned potentials PET-MAD-S v1.6.0 and PET-OMat-S v1.0.0 (with D3) and a third one relaxed 490 random, grown and altered starts, and any that split or came within 4.3 Å of its periodic image was dropped. r²SCAN+rVV10 at 450 eV on a 2×2 k-mesh shifted off Γ began to relax 22 of their low structures, and went on with 6, of which 3 had the full settings. A potential also chose some of the relaxations' steps, but every structure here ends on DFT's own forces (at most 0.06 eV/Å, or 0.08 in the other relaxed methods).", "definitions": "A cluster is heaped if an atom sits on top of others, or stands over 1.2 Å above one and clearly further from the slab, so an upright one counts. Any other is called flat, and can be tilted, puckered or even three-dimensional. Either may be a saddle. One under which a bond of the slab has parted counts apart, as reacted. Reactions, alloying and defects weren't searched for. But for their difference, the energies are of the lower of flat and heaped, and a positive binding is a gain.", "known_errors": "This method missed our own marks against measurements. In r²SCAN+rVV10, dimers' binding on metals had a median error of 47% (0.09 eV; always guessing the measured median gives 34%), too strong in 6 of 14, with the right sign in 10 of 11 changes over 0.1 eV. Lone atoms' binding, nearly all on metals, had a median error of 26% (0.53 eV; always guessing the measured median gives 15%), too strong in 21 of 26, with the right sign in 48 of 62 changes over 0.1 eV. Whether the flat cluster of six is the lower gave the observed wetting in 50 of 59 pairs, and wrongly said 'wets' in 9 and 'does not wet' in 0, while guessing that metals alone are wetted gets 50. No nitride, silica or passivated face was among these. A search of twice the effort from another seed, on 25 random pairs of this sort, ended over 0.1 eV lower for 8 of 129 structures and as much higher for 1 (by at most 1.2 eV, or 11% of that one's binding against free atoms). It found 6 forms that the first hadn't, and missed 3. With a denser mesh (and a metal one layer thicker) or a wider sheet, the binding per atom of 12 clusters of four against free atoms moved by at most 0.09 eV (2%). Heaped less flat moved by at most 0.11 eV (10% of its mean size), but for one case whose new search missed the lowest heap, by 2.0 eV.", "energies_eV": {"heaped less flat, for the whole cluster (positive if flat is lower)": {"r²SCAN+rVV10": 0.49, "RPBE": 0.13, "PBEsol": 0.03}, "binding per atom, against lone adatoms": {"r²SCAN+rVV10": 0.89, "RPBE": 0.9, "PBEsol": 0.99}, "binding of the last atom, against a lone adatom": {"r²SCAN+rVV10": 0.82, "RPBE": 0.83, "PBEsol": 0.85}, "energy per atom over the bulk metal": {"r²SCAN+rVV10": 0.42, "RPBE": 0.56, "PBEsol": 0.5}, "binding per atom, against free atoms": {"r²SCAN+rVV10": 4.45, "RPBE": 4.25, "PBEsol": 5.32}, "binding against two clusters, of 3 and 2 atoms": {"r²SCAN+rVV10": 1.77, "RPBE": 1.61, "PBEsol": 1.72}}, "agreement_on_the_sign": {"heaped less flat, for the whole cluster (positive if flat is lower)": "too close to tell, as a value is within 0.05 eV of zero", "binding per atom, against lone adatoms": "all 3 methods agree"}, "structures_in_r²SCAN+rVV10": {"surface_cell_ang": [[11.35, 0.0], [0.0, 11.35]], "flat": {"shape": "planar", "raised_atoms": 0, "distances_between_neighbours_ang": [2.79, 2.83, 2.83, 2.87, 2.92, 3.54], "each_atom's_nearest_in_the_slab_ang": ["C 2.04", "C 2.07", "C 2.00", "C 1.98", "C 2.00"], "heights_over_the_clean_slab's_highest_atom_but_H_ang": [1.97, 2.0, 1.92, 1.93, 1.97], "largest_move_of_a_slab_atom_but_H_ang": 0.13, "bader_charge_e": 3.09, "atoms'_Hirshfeld_moments_muB": [1.4, 1.4, 0.9, 0.3, 1.5], "moment_of_the_cell_muB": 6.2, "work_function_eV": 3.23, "binding_within_the_cluster_lifted_off_and_frozen_eV": 6.37, "binding_of_that_frozen_cluster_to_the_slab_eV": 15.9, "distance_to_its_periodic_image_ang": 4.6, "atoms_from_its_middle_ang": ["Ti 1.30 -1.99 0.01", "Ti 0.58 1.47 0.04", "Ti -1.27 -0.60 -0.04", "Ti 3.10 0.19 -0.03", "Ti -3.70 0.93 0.01"], "nearest_slab_atoms_ang": ["C 3.14 0.21 -2.01", "C -1.27 -0.67 -2.03", "C -3.87 1.09 -1.98", "C 1.36 -2.42 -1.98", "C 0.50 1.98 -1.96", "Ta 0.94 -0.22 -2.05", "Ta -1.70 1.60 -2.04", "Ta -3.48 -1.18 -2.07", "Ta 5.32 0.66 -2.04", "Ta 3.61 -2.04 -2.05", "Ta 2.71 2.48 -2.05", "Ta -0.85 -2.93 -2.05", "Ta -4.32 3.32 -2.10"]}, "heaped": {"shape": "three-dimensional", "raised_atoms": 1, "distances_between_neighbours_ang": [2.44, 2.44, 2.45, 2.45, 3.15, 3.15, 3.15, 3.15], "each_atom's_nearest_in_the_slab_ang": ["C 1.99", "C 1.99", "C 1.99", "C 1.99", "Ta 2.95"], "heights_over_the_clean_slab's_highest_atom_but_H_ang": [1.94, 1.94, 1.94, 1.94, 2.96], "largest_move_of_a_slab_atom_but_H_ang": 0.18, "bader_charge_e": 2.4, "atoms'_Hirshfeld_moments_muB": [-0.4, 0.0, -0.4, 0.1, 0.6], "moment_of_the_cell_muB": -0.8, "work_function_eV": 3.49, "binding_within_the_cluster_lifted_off_and_frozen_eV": 8.56, "binding_of_that_frozen_cluster_to_the_slab_eV": 13.22, "distance_to_its_periodic_image_ang": 7.0, "atoms_from_its_middle_ang": ["Ti 0.43 -2.19 -0.20", "Ti 2.18 0.42 -0.20", "Ti -0.43 2.19 -0.20", "Ti -2.18 -0.42 -0.20", "Ti 0.00 0.00 0.81"], "nearest_slab_atoms_ang": ["C 0.43 -2.19 -2.20", "C -0.43 2.19 -2.20", "C 2.19 0.43 -2.19", "C -2.19 -0.43 -2.19", "Ta 0.00 0.00 -2.14", "Ta 1.80 2.70 -2.24", "Ta 2.70 -1.80 -2.25", "Ta -2.70 1.80 -2.24", "Ta -1.80 -2.70 -2.24", "Ta -0.90 4.41 -2.28", "Ta 0.89 -4.41 -2.28", "Ta 4.41 0.89 -2.28", "Ta -4.41 -0.89 -2.28"]}}, "lone_adatom": {"binding_against_the_free_atom_eV": {"r²SCAN+rVV10": 3.57, "RPBE": 3.35, "PBEsol": 4.33}, "in_r²SCAN+rVV10": {"each_atom's_nearest_in_the_slab_ang": ["C 1.93"], "heights_over_the_clean_slab's_highest_atom_but_H_ang": [1.89], "largest_move_of_a_slab_atom_but_H_ang": 0.14, "bader_charge_e": 0.72, "atoms'_Hirshfeld_moments_muB": [1.2], "moment_of_the_cell_muB": 1.4, "work_function_eV": 3.16}}, "free_atom's_unpaired_electrons": {"r²SCAN+rVV10": 4.0, "RPBE": 3.7, "PBEsol": 4.0}, "bulk_metal_cohesive_energy_eV": {"r²SCAN+rVV10": 4.87, "RPBE": 4.81, "PBEsol": 5.82}, "clean_slab_in_r²SCAN+rVV10": {"work_function_eV": 3.57}, "other_runs": "Those of the lone adatom, the clean slab and the other references are in this pair's record of two atoms, and each smaller cluster's in its own.", "run_times": ["relaxations with a learned potential, and not DFT, 5 runs (109 atoms): 1 to 13 s each on one shared H100.", "search for a cluster's structures on the learned potential PET-MAD-S v1.6.0 (109 atoms): 629 s on 8 vCPUs (AMD EPYC).", "search for a cluster's structures on the learned potential PET-OMat-S v1.0.0 (109 atoms): 572 s on 8 vCPUs (AMD EPYC).", "r²SCAN+rVV10 points of a first look at a cluster, in the DFT code, 7 runs (109 atoms): 384 to 1,638 s each on 16 vCPUs (AMD EPYC, Intel Xeon).", "r²SCAN+rVV10 points of a first look at a cluster (first steps chosen on PET-OMat-S v1.0.0, corrected to them), in the DFT code, 9 runs (109 atoms): 365 to 1,269 s each on 16 vCPUs (AMD EPYC, AMD EPYC 9755, Intel Xeon).", "r²SCAN+rVV10 points of a first look at a cluster (first steps chosen on PET-MAD-S v1.6.0, corrected to them), in the DFT code, 6 runs (109 atoms): 390 to 1,171 s each on 16 vCPUs (AMD EPYC, Intel Xeon, Intel Xeon 6975P-C).", "r²SCAN+rVV10 points that relax a cluster (first steps chosen on PET-MAD-S v1.6.0, corrected to them), in the DFT code, 2 runs (109 atoms): 364 to 2,164 s each on 16 vCPUs (AMD EPYC, Intel Xeon).", "r²SCAN+rVV10 points that relax a cluster, in the DFT code (109 atoms): 520 s on 16 vCPUs (Intel Xeon 6975P-C).", "r²SCAN+rVV10 points that relax a cluster (first steps chosen on PET-OMat-S v1.0.0, corrected to them), in the DFT code, 2 runs (109 atoms): 327 to 1,529 s each on 16 vCPUs (AMD EPYC, Intel Xeon).", "r²SCAN+rVV10 points that relax a cluster, with the search for lower states (first steps chosen on PET-MAD-S v1.6.0, corrected to them), in the DFT code, 2 runs (109 atoms): 2,844 to 4,320 s each on 32 vCPUs (AMD EPYC 9755, Intel Xeon).", "r²SCAN+rVV10 points that relax a cluster, with the search for lower states, in the DFT code, 2 runs (109 atoms): 6,611 to 7,115 s each on 32 vCPUs (AMD EPYC 9755, Intel Xeon).", "RPBE points that relax a cluster, with the search for lower states, in the DFT code (109 atoms): 2,308 s on 32 vCPUs (AMD EPYC 9755).", "PBEsol points that relax a cluster, with the search for lower states, in the DFT code (109 atoms): 1,656 s on 32 vCPUs (AMD EPYC 9755).", "r²SCAN+rVV10 single points of a cluster lifted off its slab, with the search for lower states, in the DFT code, 2 runs (5 atoms): 409 to 657 s each on 8 vCPUs (AMD EPYC).", "RPBE points that relax a cluster, with the search for lower states (first steps chosen on PET-MAD-S v1.6.0, corrected to them), in the DFT code (109 atoms): 899 s on 32 vCPUs (AMD EPYC 9755).", "PBEsol points that relax a cluster, with the search for lower states (first steps chosen on PET-MAD-S v1.6.0, corrected to them), in the DFT code (109 atoms): 791 s on 32 vCPUs (AMD EPYC 9755)."]}